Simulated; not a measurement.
{"material": "F-43m AlP(100) on Cmc2₁ SrBi₂Ta₂O₉(100)", "family": "junctions of semiconductors and insulators", "design": {"substrate": "SrBi2Ta2O9", "film": "AlP", "fit": 1}, "method": "One abrupt interface between two stoichiometric slabs in vacuum, at 0 K, with the film strained to the substrate. Indices are on the axes of each space group's standard setting. Each crystal was relaxed beforehand in r²SCAN+rVV10 in VASP. The learned potential PET-MAD ranked its faces and endings, and with D3 chose the arrangement, and but for magnetic metals and some other magnets set the film's thinning and inner displacements and each slab's far face, which DFT holds as they are. r²SCAN+rVV10 in our DFT code (PAW, 480 eV, dipole correction) relaxed up to 6 Å on each side of the interface, and the same atoms of each slab alone, for up to three pairs of endings. The values are those of the pair with the highest work of separation less the cost of its two cuts, which is the potential's less what the bare slabs gain in DFT. Band edges are those of the unstrained bulk crystals in HSE06, plus any spin–orbit shift from r²SCAN in VASP, lined up by the atoms' potentials in each slab's middle, and followed to the interface along any field there.", "check_against_measurements": {"summary": "The valence offsets were compared with published measurements on 103 pairs, whatever face was measured, and the conduction offsets on 40, many of them derived from measured gaps. They were 0.91 and 0.93 eV off (root mean square). Half of the valence offsets were within 0.38 eV, but 19 missed by over 1 eV, and the worst by 3.9 eV. Sorted afterwards, those with a face that is said to be made neutral by a partly filled plane, or with a warning of a field, did no better than predicting no change, and those with a gap of over 6 eV were about 1.2 eV off. The work and the dipole are unchecked. About a fifth of the library was added after this comparison: most of its magnets, ordered alloys and semimetals, every crystal of over 24 atoms, and those with Pr, Nd or a noble gas.", "properties": {"valence offset": {"bar": "missed, with a mean error in a change of 0.92 eV, against a bar of 0.35 and 1.76 for predicting no change", "least_change_taken_as_resolved": "0.95 eV"}, "conduction offset": {"bar": "missed, with a mean error in a change of 0.70 eV, against a bar of 0.35 and 1.42 for predicting no change", "least_change_taken_as_resolved": "0.95 eV"}}}, "known_limit": "Our DFT code often warns that a k-mesh, which is shifted off Γ, lacks the crystal's symmetry. For 107 bulk crystals with that warning, the HSE06 gaps were within 0.1 eV of VASP's. Its effect on the slabs is untested.", "warnings": ["Only those faces of SrBi₂Ta₂O₉ that have small cells were tried, so it may have one of lower energy.", "Nothing tests how far the two crystals would react in time, or whether this interface could be grown. Other faces, endings or oxygen contents can give very different values."], "caution": "Some of these results are doubtful; see the notes after them.", "substrate": {"formula": "SrBi2Ta2O9", "space_group": "Cmc2_1", "lattice_lengths_A": [24.755, 5.533, 5.518], "face": "(100)", "cells_in_the_ending": 1, "outer_planes_before_relaxing": "O₂, Bi₂ at 1.3 Å, O₂ at 2.3 Å (the cut goes through a plane of O₄, and leaves it partly filled, with O₂)", "on_the_relaxed_bare_face": "each element's outermost atom lies at a depth of 0.0 Å for O, 1.1 Å for Bi, 4.2 Å for Ta and 6.3 Å for Sr", "hse06_gap_eV": 3.74, "r2scan_rvv10_gap_without_spin_orbit_coupling_eV": 2.9, "spin_orbit_coupling_included": true, "bare_ionisation_energy_eV": 8.61, "bare_electron_affinity_eV": 4.87}, "film": {"formula": "AlP", "space_group": "F-43m", "lattice_lengths_A": [5.464, 5.464, 5.464], "face": "(100)", "cells_in_the_ending": 2, "outer_planes_before_relaxing": "P, Al₂ at 1.4 Å, P₂ at 2.7 Å", "on_the_relaxed_bare_face": "each element's outermost atom lies at a depth of 0.0 Å for P and 1.7 Å for Al", "note": "The lattice lengths are the unstrained crystal's, and the bare levels the strained film's.", "hse06_gap_eV": 2.27, "r2scan_rvv10_gap_without_spin_orbit_coupling_eV": 1.86, "spin_orbit_coupling_included": false, "bare_ionisation_energy_eV": 7.39, "bare_electron_affinity_eV": 5.12}, "fit": "2 cells of AlP(100) on 1 of SrBi₂Ta₂O₉(100), with [001] along [001], in 30.5 Å² and 84 atoms; the film is strained by +1.3% and +1.0% in the plane and −1.1% along its normal", "values": {"valence_offset_eV": 2.08, "conduction_offset_eV": 0.61, "work_of_separation_J_per_m2": 2.95, "shortest_distance_across_A": 1.75, "interface_dipole_eV": 0.86, "alignment": "staggered (type II), with the lower conduction edge in SrBi₂Ta₂O₉ and the higher valence edge in AlP"}, "standard_errors": {}, "definitions": {"valence_offset_eV": "The film's valence edge less the substrate's.", "conduction_offset_eV": "The film's conduction edge less the substrate's.", "work_of_separation_J_per_m2": "The energy to part the interface into two relaxed slabs, with the film still strained.", "shortest_distance_across_A": "The shortest distance between an atom of the substrate and one of the film.", "interface_dipole_eV": "How far joining raises the film's levels against the substrate's, from where a common vacuum level puts them."}, "search": ["the learned potential PET-MAD, with D3's dispersion, relaxed 32 placings of 2 pairs of endings, and has a work of separation of 2.85 J/m² for this one", "SrBi₂Ta₂O₉ ends, before relaxing and in one cell of its face, in O₂, Bi₂ at 1.3 Å, O₂ at 2.3 Å (the cut goes through a plane of O₄, and leaves it partly filled, with O₂)", "AlP(100) is made neutral by a partly filled outer plane, and ends, before relaxing and in 2 cells of its face, in P, Al₂ at 1.4 Å, P₂ at 2.7 Å"], "other_endings": ["in the same DFT with AlP ending in Al, P₂ at 1.4 Å, Al₂ at 2.7 Å, which ranks 0.46 J/m² behind: valence offset +1.88 eV, conduction offset +0.41 eV, dipole −0.50 eV and work of separation 2.19 J/m², with a bare ionisation energy of 6.22 eV for AlP and Al–O nearest across (its joined cell's furthest atom, of Bi, moved 1.83 Å; less sure, for a rearranged joined cell and a rearranged bare slab)"], "bonding": "shortest distance across 1.75 Å (Al–O, the film's atom first); contacts within 1.17 times their covalent radii and 0.7 Å of both atoms' shortest: Al–O 9.8 per nm² at 1.75–1.81 Å, P–Bi 6.6 per nm² at 2.62–2.65 Å", "structure": {"cell_A": [[5.518, 0.0, 0.0], [0.0, 5.533, 0.0], [0.0, 0.0, 57.6]], "symbols": "O O Bi Bi O O Ta Ta O O O O Sr Sr O O O O O O Ta Ta O O Bi Bi O O O O Bi Bi O O Ta Ta O O O O Sr Sr O O O O Ta Ta O O O O Bi Bi O O P Al Al P P Al Al P P Al Al P P Al Al P P Al Al P P Al Al P P Al Al P", "substrate_atoms": 56, "positions_from_the_learned_potential_A": [[1.39, 0.34, 6.54], [4.15, 5.21, 6.54], [5.3, 0.95, 7.65], [2.54, 4.6, 7.64], [2.87, 0.78, 8.95], [0.11, 4.76, 8.95], [2.83, 1.35, 10.75], [0.07, 4.18, 10.75], [4.29, 2.71, 10.69], [1.53, 2.82, 10.69], [1.44, 0.04, 11.21], [4.2, 5.49, 11.21], [2.79, 4.14, 12.82], [0.03, 1.39, 12.82], [0.13, 3.92, 12.82], [2.89, 1.61, 12.82], [4.17, 5.45, 14.54], [1.41, 0.08, 14.54], [1.6, 2.88, 14.93], [4.36, 2.65, 14.93], [0.07, 4.16, 14.93], [2.83, 1.37, 14.93], [0.15, 4.5, 16.77], [2.91, 1.03, 16.77], [2.55, 4.32, 17.77], [5.3, 1.22, 17.77], [1.3, 2.82, 18.98], [4.06, 2.71, 18.98], [4.06, 5.48, 19.05], [1.3, 0.05, 19.05], [5.3, 3.98, 20.26], [2.55, 1.55, 20.26], [2.91, 3.8, 21.25], [0.15, 1.73, 21.25], [2.83, 4.14, 23.1], [0.07, 1.39, 23.1], [4.36, 5.42, 23.1], [1.6, 0.12, 23.1], [1.41, 2.85, 23.49], [4.17, 2.68, 23.49], [2.79, 1.37, 25.2], [0.03, 4.16, 25.2], [0.13, 1.16, 25.2], [2.89, 4.38, 25.2], [4.2, 2.73, 26.92], [1.45, 2.8, 26.93], [0.05, 1.39, 27.24], [2.83, 4.15, 27.32], [1.51, 0.05, 27.32], [4.27, 5.5, 27.16], [0.01, 1.58, 29.17], [3.0, 3.95, 29.17], [1.42, 0.65, 30.54], [4.17, 2.84, 30.74], [2.87, 1.86, 32.79], [0.79, 2.46, 31.5], [2.65, 4.61, 51.06], [3.7, 0.07, 49.37], [1.66, 3.56, 49.38], [2.67, 1.82, 48.13], [5.43, 4.57, 48.12], [4.08, 3.17, 46.76], [1.27, 0.45, 46.76], [2.67, 4.58, 45.44], [5.43, 1.81, 45.4], [4.05, 0.42, 44.07], [1.29, 3.19, 44.07], [2.67, 1.81, 42.72], [5.43, 4.57, 42.72], [4.05, 3.19, 41.37], [1.29, 0.42, 41.37], [2.67, 4.57, 40.02], [5.43, 1.81, 40.02], [4.05, 0.42, 38.67], [1.29, 3.19, 38.67], [2.69, 1.8, 37.31], [5.42, 4.58, 37.34], [4.04, 3.24, 35.96], [1.3, 0.38, 35.99], [2.59, 4.53, 34.57], [5.49, 1.85, 34.72], [3.89, 0.65, 33.53], [1.42, 2.87, 33.13], [5.18, 4.93, 32.02]], "relaxed_positions_A": [[1.39, 0.34, 6.54], [4.15, 5.21, 6.54], [5.3, 0.95, 7.65], [2.54, 4.6, 7.64], [2.87, 0.78, 8.95], [0.11, 4.76, 8.95], [2.83, 1.35, 10.75], [0.07, 4.18, 10.75], [4.29, 2.71, 10.69], [1.53, 2.82, 10.69], [1.44, 0.04, 11.21], [4.2, 5.49, 11.21], [2.79, 4.14, 12.82], [0.03, 1.39, 12.82], [0.13, 3.92, 12.82], [2.89, 1.61, 12.82], [4.17, 5.45, 14.54], [1.41, 0.08, 14.54], [1.6, 2.88, 14.93], [4.36, 2.65, 14.93], [0.07, 4.16, 14.93], [2.83, 1.37, 14.93], [0.15, 4.5, 16.77], [2.91, 1.03, 16.77], [2.55, 4.32, 17.77], [5.3, 1.22, 17.77], [1.3, 2.82, 18.98], [4.06, 2.71, 18.98], [4.06, 5.48, 19.05], [1.3, 0.05, 19.05], [5.3, 3.98, 20.26], [2.55, 1.55, 20.26], [2.91, 3.8, 21.25], [0.15, 1.73, 21.25], [2.83, 4.14, 23.1], [0.07, 1.39, 23.1], [4.36, 5.42, 23.1], [1.6, 0.12, 23.1], [1.41, 2.85, 23.49], [4.17, 2.68, 23.49], [2.79, 1.37, 25.2], [0.03, 4.16, 25.2], [0.13, 1.16, 25.2], [2.89, 4.38, 25.2], [4.2, 2.73, 26.92], [1.44, 2.8, 26.93], [0.05, 1.39, 27.24], [2.83, 4.14, 27.34], [1.51, 0.05, 27.32], [4.27, 5.49, 27.17], [0.01, 1.59, 29.16], [2.99, 3.92, 29.18], [1.42, 0.67, 30.54], [4.18, 2.84, 30.79], [2.86, 1.9, 32.78], [0.82, 2.49, 31.47], [2.64, 4.64, 51.1], [3.69, 0.1, 49.41], [1.65, 3.58, 49.41], [2.67, 1.84, 48.16], [5.42, 4.6, 48.16], [4.07, 3.2, 46.79], [1.26, 0.48, 46.8], [2.66, 4.6, 45.47], [5.43, 1.83, 45.43], [4.05, 0.45, 44.1], [1.29, 3.22, 44.1], [2.67, 1.83, 42.75], [5.43, 4.6, 42.75], [4.05, 3.22, 41.4], [1.29, 0.45, 41.4], [2.67, 4.6, 40.05], [5.43, 1.83, 40.05], [4.05, 0.45, 38.7], [1.29, 3.22, 38.7], [2.68, 1.83, 37.33], [5.41, 4.6, 37.37], [4.04, 3.26, 35.98], [1.28, 0.42, 36.01], [2.58, 4.55, 34.58], [5.48, 1.88, 34.72], [3.87, 0.68, 33.53], [1.41, 2.92, 33.13], [5.18, 4.96, 32.03]], "largest_force_eV_per_A": 0.062}, "notes_on_the_results": {"warnings": ["SrBi₂Ta₂O₉'s bare levels, and so the dipole, are those of its partly filled plane, and may be far from a real surface's. So may the line-up, where the crystals hardly bond.", "Alone, the slab of AlP has states deep in its gap, as a face that isn't fully reconstructed does. Its bare levels, the dipole and the work may therefore be far from a real surface's, and so may the line-up where the crystals hardly bond.", "The joined cell has rearranged, moving an atom of O in SrBi₂Ta₂O₉ by 2.0 Å, and another search could end elsewhere.", "The crystals have begun to react or mix, and the values include that. These atoms have lost at least half of their shortest bonds to their own crystal, and are bonded to the other: 1 O of SrBi₂Ta₂O₉ (from Bi to Al)."]}, "run_times": ["structure search with the learned potential PET-MAD and D3 (84 atoms): 245 s on 16 vCPUs (AMD EPYC).", "r²SCAN+rVV10 potentials and edges of a bulk crystal in our DFT code, 2 runs (2 to 28 atoms): 12 to 16 s each on 16 vCPUs (AMD EPYC).", "HSE06 band edges of a bulk crystal in our DFT code (28 atoms): 33 s on 60 vCPUs (AMD EPYC).", "HSE06 band edges of a bulk crystal in our DFT code (2 atoms): 4 s on 16 vCPUs (AMD EPYC).", "r²SCAN+rVV10 relaxation of a slab in our DFT code, 5 runs (28 to 84 atoms): 26 to 272 s each on 16 vCPUs (AMD EPYC, Intel Xeon).", "r²SCAN+rVV10 single point of a slab in our DFT code, 5 runs (28 to 84 atoms): 8 to 67 s each on 16 vCPUs (AMD EPYC)."]}